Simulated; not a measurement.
{"formula": "FrGdTe4", "space_group": "P4/nbm", "property": "relaxed structure and formation energy", "method": {"name": "r²SCAN+rVV10", "program": "dft", "known_error": "On compounds with a large volume per atom in our tests, it missed measured formation enthalpies by 0.06 eV per atom and volumes by 1.7% on average."}, "notes": ["DFT took every step of the relaxation. No distortion of lower symmetry was looked for, except any that an order of spins or orbitals brings, so the crystal may be unstable against one.", "The values with spin–orbit coupling rest on a further run, with no atom moved and the spins started along c. All the others leave it out.", "The hull is built from a list of measured and predicted phases of these elements, in the same method. Most of those were relaxed by a learned potential and then loosely by DFT, which in a few left the potential's cell as it was.", "Our list of phases has no other structure of this formula, so none was compared.", "Nearly all the compounds of Fr from which the hull is built are copies of like elements' compounds, so a missing competing phase is likelier than usual.", "Francium has no stable isotope, so this crystal is radioactive.", "Its gap is called direct or indirect in the zone of the magnetic cell, which is twice as large as the crystal's primitive cell and folds its bands.", "r²SCAN+rVV10 can choose the wrong magnetic order, or give one to a crystal that really has none."], "caution": "Some of these results are doubtful; see the notes after them.", "structure": {"origin_choice": 2, "cell": {"a": 6.884, "c": 9.603}, "sites": [["Fr", "2a", 0.25, 0.25, 0], ["Gd", "2b", 0.25, 0.25, 0.5], ["Te", "8m", 0.1062, 0.8938, 0.3087]], "relaxed_in": "r²SCAN+rVV10", "before_relaxation": {"source": "a guess, made by putting other elements into another crystal's structure, with its cell estimated from like compounds, by learned potentials and a fit to DFT's volumes", "space_group": "P4/nbm", "origin_choice": 2, "cell": {"a": 6.993, "c": 9.623}, "sites": [["Fr", "2a", 0.25, 0.25, 0], ["Gd", "2b", 0.25, 0.25, 0.5], ["Te", "8m", 0.1069, 0.8931, 0.3068]]}}, "values": {"formation_energy_eV_per_atom": -1.103, "energy_above_hull_meV_per_atom": 0, "band_gap_eV": 0.48, "gap_is_direct": false, "least_direct_gap_eV": 0.63, "density_g_per_cm3": 6.5, "volume_Å3_per_atom": 37.93, "magnetic_order": "antiferromagnetic", "kind_of_order_is_decided_in_this_method": true, "net_moment_μB_per_formula_unit": 0.0, "formation_energy_with_spin_orbit_eV_per_atom": -1.098, "band_gap_with_spin_orbit_eV": 0.43, "dimensions_of_bonding": 3, "is_polar": false, "nearest_neighbours_Å": {"Te–Te": 2.8, "Gd–Te": 3.22, "Fr–Te": 3.97}, "neighbours": {"Fr": "8 Te at 3.97 Å", "Gd": "8 Te at 3.22 Å [GdTe₈ square antiprism]", "Te": "1 Te at 2.80 Å, 2 Gd at 3.22 Å and 2 Fr at 3.97 Å"}, "lowest_mixture_of_other_formulas": [{"formula": "GdTe3", "space_group": "Cmcm", "share_of_atoms": 0.381, "formation_energy_eV_per_atom": -1.089, "structure_is_by_analogy": true}, {"formula": "Fr2Te5", "space_group": "Cmcm", "share_of_atoms": 0.333, "formation_energy_eV_per_atom": -0.648, "structure_is_by_analogy": true}, {"formula": "FrGdTe2", "space_group": "P6_3/mmc", "share_of_atoms": 0.286, "formation_energy_eV_per_atom": -1.607, "structure_is_by_analogy": true}], "energy_above_that_mixture_meV_per_atom": -13}, "notes_on_the_results": {"notes": ["Through its 8 Te, Gd shares edges with 4 Gd. That count leaves out Fr.", "The formation energy is relative to bcc Fr (a calculated form, as the solid has never been made), ferromagnetic hcp Gd and trigonal Te.", "The relaxed crystal is itself among the listed phases, one built by analogy with a form of CsGdTe₄.", "In r²SCAN+rVV10, a gap as narrow as this crystal's is often half the real one, or less."]}, "run_times": {"relaxation_and_ground_state": ["r²SCAN+rVV10 single point, 6 runs (12 atoms, spin-polarised): from 2.3 min (36 k-points, light settings) to 4.2 min (54 k-points, light settings) on 4 vCPUs (Intel Xeon), summing to 21 min.", "r²SCAN+rVV10 single point, 7 runs (spin-polarised): from 29 s (24 atoms, 32 k-points, light settings) to 1.9 min (24 atoms, 18 k-points, light settings) on 16 vCPUs, summing to 9.5 min.", "r²SCAN+rVV10 relaxation, 3 runs (spin-polarised): from 1.8 min (12 atoms, 96 k-points, 2 steps) to 5.5 min (24 atoms, 48 k-points, 2 steps) on 16 vCPUs (Intel Xeon), summing to 10 min.", "r²SCAN+rVV10 single point with band energies, 4 runs (24 atoms, spin-polarised): from 3.1 min (3×3×3 k-mesh, bands at 13 k-points) to 5.8 min (48 k-points, bands at 35 k-points) on 16 vCPUs (Intel Xeon), summing to 18 min.", "r²SCAN+rVV10+SOC single point with band energies, with its SCF unconverged (24 atoms, 3×3×3 k-mesh, bands at 13 k-points): 96 min on 16 vCPUs (Intel Xeon).", "r²SCAN+rVV10+SOC single point with band energies (24 atoms, 3×3×3 k-mesh, bands at 13 k-points): 38 min on 16 vCPUs (Intel Xeon).", "Together these used 47 vCPU-hours."]}}